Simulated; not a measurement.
{"property": "local vibrational modes of a defect", "host": "polar orthorhombic HfO₂", "formula": "HfO2", "defect": "Si on a site of Hf", "symbol": "Si_Hf", "charge": "0", "space_group_of_the_host": "Pca2_1", "series": ["Local modes of an atom on a site of Hf in polar orthorhombic HfO₂", "Local modes of Si_Hf in polar orthorhombic HfO₂, by charge", "Local modes of Si_Hf(0) across hosts"], "method": "Every value is calculated by DFT, and not measured, in the plane-wave PAW program VASP 6.6.1, and is in the meta-GGA r²SCAN unless it's under another method's name. The cell has 144 sites, on the lattice of r²SCAN in our DFT code, with one mean-value k-point, a cutoff of 500 eV and the PAW files Hf_sv_GW, O_GW_new and Si. Each run began with a rough one in PBEsol. The form and spin that it starts from were the lowest at this charge in HSE06, in a search of many sites, shapes and spins in our DFT code, on an earlier build, in which this charge is stable for some Fermi levels. That leaves out states whose carrier spreads into the host's bands. Such a search misses a lower form in about 4% of cases. r²SCAN relaxed that start, and moved the light atom (Si#1) by ±0.02 Å along three axes. The other force constants began as the perfect supercell's in r²SCAN, with guessed springs for new bonds. Those that a local mode needs were then calculated, by further moves along it, until at least 95% of it lay along calculated moves. That analysis is by our own code. To compare methods, r²SCAN, the screened hybrid HSE06 and the GGAs PBEsol and RPBE were each set to relax the defect in a cell of 96 sites with one k-point, and to move one light atom there along its stiffest axis. All keep that one lattice. Each method's own would change its values. There is no dispersion term, spin–orbit coupling, temperature or zero-point expansion of the lattice.", "lab_check": "For modes of heavier atoms, r²SCAN passed a check against 45 measured lines in semiconductors, with none in an oxide. It found no mode for one. Its harmonic values of the rest were 2.0% off on average and 9% at worst, and its changes between defects in one host were 8% off, with the right sign in 269 of the 270 that were over 3%. HSE06 was about 2% off, and PBEsol and RPBE 3 to 4% too low. Over both H and heavier atoms, 45 isotope shifts were 4.6% off. Most of the measured lines were read in abstracts, reviews and tables, and no mode in a gap of the host's bands was among them.", "known_error": "Most defects' modes in such crystals differ by under 3% between this cell and a smaller one. But among those for which the smaller was given up, as here, they differed by up to 15%, and no cell larger than this one was tried. Harder PAW files at 950 eV changed 115 defects' modes by 0.5% on average and 7% at most. Moving every atom changed three defects' by at most 0.2%. A mode near a band's edge can count as local in one cell and not in another, and one can be missed if it's weakly localised, above all in a gap, or if it lies mostly on a displaced neighbour. Under 1,000 cm⁻¹ HSE06's values, which come from its forces, are now and then rough. ", "definitions": "A local mode here lies outside the perfect crystal's phonon bands (over 1% above their top, or in a gap and 2.5% clear of them), and has at least 30% of its kinetic energy on the light atoms and their neighbours. The defect's other atoms may have modes of their own, which are given apart, and only where they were calculated and lie over 2% above the bands. The point group is that of the atoms within about 3 Å of the defect, to 0.05 Å. Modes that it makes degenerate are given as one, at their mean, since the cell's shape and its k-points can split them, and can lower the point group too. Wavenumbers are harmonic unless they're called anharmonic, and are for each element's commonest isotope. Whether a mode shows in infrared absorption or Raman scattering isn't calculated. A light atom's force constants and own wavenumbers are with every other atom held, along its three principal axes, and aren't lines of a spectrum. Its quartiles are those of the wavenumbers among which its kinetic energy along that axis is shared once all atoms move. Inside the host's bands these are rough, since they rest mostly on the perfect crystal's force constants, and are no sharp lines. A small v is a vacancy.", "notes": ["A smaller cell, of 96 sites, was tried first and given up. A light atom's bond came out 1.5% off the search's.", "RPBE has no values, as by our test it relaxed to another structure, or put the unpaired electrons elsewhere."], "structure_in_r²SCAN": {"shape": "One Si lies on a 7-fold site of Hf, with 6 O at 1.75 to 2.18 Å.", "point_group": "C1", "atoms_Å": {"Si#1": "0.000 0.000 0.000", "O#2": "0.966 -1.240 -0.759", "O#3": "-0.345 -0.798 1.556", "O#4": "-0.510 1.200 -1.282", "O#5": "-1.525 -0.802 -0.685", "O#6": "1.314 1.038 0.846", "O#7": "-1.141 1.481 1.112"}, "largest_force_left_eV/Å": 0.005}, "electrons_in_r²SCAN": {"net_spin_μB": 0, "least_gap_within_one_spin_at_the_k_point_eV": 5.02, "energies_of_other_net_spins_above_it_unrelaxed_with_96_sites_and_one_k_point_eV": {"2 μB": 5.01}}, "top_of_the_host's_phonon_bands_in_r²SCAN": "786 cm⁻¹, from the force constants of a perfect cell of 144 sites. Those lack the long-range field of the longest longitudinal optical waves, which may lie higher, or in a gap. Without that field a gap among the optical bands can also close, and a mode in it then isn't listed.", "local_modes": "In r²SCAN none was found about Si#1, whose motion is shared among the host's own modes, or only weakly localised.", "light_atoms_in_r²SCAN": [{"atom": "Si#1", "neighbours_Å": {"O#2": 1.746, "O#3": 1.782, "O#4": 1.829, "O#5": 1.855, "O#6": 1.876, "O#7": 2.175}, "principal_axes": [{"axis": "-0.05 -0.49 0.87", "force_constant_eV/Å²": 24.1, "own_wavenumber_cm⁻¹": 484, "quartiles_cm⁻¹": [360, 470, 540]}, {"axis": "-0.68 0.65 0.33", "force_constant_eV/Å²": 20.2, "own_wavenumber_cm⁻¹": 443, "quartiles_cm⁻¹": [250, 410, 540]}, {"axis": "0.73 0.57 0.36", "force_constant_eV/Å²": 16.3, "own_wavenumber_cm⁻¹": 398, "quartiles_cm⁻¹": [300, 360, 430]}]}], "own_wavenumber_of_Si#1_along_its_stiffest_axis": {"by_method_with_96_sites_and_one_k_point_cm⁻¹": {"r²SCAN": 499, "HSE06": 514, "PBEsol": 478}, "methods'_range_as_%_of_their_mean": 7.1}, "bonds_by_method_with_96_sites_and_one_k_point_Å": {"mean from Si#1 to O#2 and O#3": {"r²SCAN": 1.752, "HSE06": 1.746, "PBEsol": 1.775}}, "host_crystal": {"primitive_cell_Å": ["0.0000 5.0301 0.0000", "0.0000 0.0000 5.0588", "5.2461 0.0000 0.0000"], "supercell_matrices": {"144 sites": [[-2, 1, -1], [1, -2, -1], [-1, -2, 1]], "96 sites": [[0, 0, 2], [1, 2, 0], [-2, 0, 1]]}}, "run_times": ["r²SCAN relaxation, force constants and local modes, in VASP, in the small cell (96 atoms): 5,209 s on 16 vCPUs (Intel Xeon).", "r²SCAN relaxation, force constants and local modes, in VASP, in the main cell (144 atoms): 2,057 s on 32 vCPUs (Intel Xeon).", "r²SCAN relaxation and displacements, in VASP, in the small cell (96 atoms): 2,612 s on 16 vCPUs (AMD EPYC).", "HSE06 relaxation and displacements, in VASP, in the small cell (96 atoms): 5,504 s on 32 vCPUs (Intel Xeon).", "PBEsol relaxation and displacements, in VASP, in the small cell (96 atoms): 802 s on 16 vCPUs (Intel Xeon).", "RPBE relaxation and displacements, in VASP, in the small cell (96 atoms): 1,246 s on 16 vCPUs (Intel Xeon).", "r²SCAN single point at another spin, in VASP, in the small cell (96 atoms): 355 s on 32 vCPUs (AMD EPYC)."]}